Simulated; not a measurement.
{"series": "N replaced by O (1 for each (1×1) cell), on bare (100) faces of the class: metallic nitride", "what_changes": "the material, and with it the slab's cell and thickness", "about": "These values are gathered from the members' own records, and the series may have further members that aren't given here. A pair of members is compared in the methods that have both. The methods disagree on it if two put it in opposite orders, each by more than any stated margin, and it's otherwise too close to tell if one is within that margin. Signs are counted likewise. A percentage is null where the mean size is within the margin. Agreement between methods doesn't show that they're right.", "quantities": [{"quantity": "the mean energy of N(surface) + H₂O(g) + 1/2 H₂(g) → O(surface) + NH₃(g), in eV", "methods_and_checks": [{"for": ["bare HfN(100), at 9.8 per nm²", "bare NbN(100), at 10.3 per nm²", "bare TiN(100), at 11.2 per nm²", "bare VN(100), at 11.9 per nm²", "bare ZrN(100), at 9.5 per nm²"], "about": "r²SCAN+rVV10, on the lowest structures that a search on learned potentials and DFT's relaxations found. A mean or a change counts from the starting surface. RPBE and rev-vdW-DF2 are single points on the r²SCAN+rVV10 structures and lattice, and of those only rev-vdW-DF2 has dispersion. The cell keeps the untreated lattice, so a modified layer can be strained. Energies have no zero-point, thermal or spin–orbit terms, and none is a barrier. These values haven't been checked against measurements."}, {"for": ["bare cubic TaN(100), at 10.4 per nm²"], "about": "r²SCAN+rVV10, on the lowest structures that a search on learned potentials and DFT's relaxations found. A mean or a change counts from the starting surface. RPBE and rev-vdW-DF2 are single points on the r²SCAN+rVV10 structures and lattice, and of those only rev-vdW-DF2 has dispersion. The cell keeps the untreated lattice, so a modified layer can be strained. Energies have no zero-point, thermal or spin–orbit terms, and none is a barrier. These values haven't been checked against measurements. "}], "members": [{"member": "bare HfN(100), at 9.8 per nm²", "note": "Back bonds broken in the cell, besides those of the atoms that were exchanged: 4. Added atoms that lie beneath a neighbour: 2. Atoms other than H, N, O, S and halogens that lie over 1.2 Å from the starting places that they best match: 4 Hf (up to 1.9 Å). Its own record lists a doubt.", "r²SCAN+rVV10": -0.38, "RPBE": -0.45, "rev-vdW-DF2": -0.2}, {"member": "bare NbN(100), at 10.3 per nm²", "note": "Back bonds broken in the cell, besides those of the atoms that were exchanged: 1. Added atoms that lie beneath a neighbour: 1. Atoms other than H, N, O, S and halogens that lie over 1.2 Å from the starting places that they best match: 1 Nb (up to 3.3 Å; 1 lifted by over 1.5 Å, and at most 2.1).", "r²SCAN+rVV10": -0.48, "RPBE": -0.51, "rev-vdW-DF2": -0.32}, {"member": "bare TiN(100), at 11.2 per nm²", "note": "Back bonds broken in the cell, besides those of the atoms that were exchanged: 0. Added atoms that lie beneath a neighbour: 1. Its own record lists a doubt.", "r²SCAN+rVV10": -0.18, "RPBE": -0.13, "rev-vdW-DF2": -0.15}, {"member": "bare VN(100), at 11.9 per nm²", "note": "The added atoms lie on the surface, and break none of its back bonds. Its own record lists a doubt.", "r²SCAN+rVV10": -0.48, "RPBE": -0.11, "rev-vdW-DF2": -0.04}, {"member": "bare ZrN(100), at 9.5 per nm²", "note": "Back bonds broken in the cell, besides those of the atoms that were exchanged: 4. Added atoms that lie beneath a neighbour: 2. Atoms other than H, N, O, S and halogens that lie over 1.2 Å from the starting places that they best match: 4 Zr (up to 2.0 Å).", "r²SCAN+rVV10": -0.17, "RPBE": -0.23, "rev-vdW-DF2": 0.0}, {"member": "bare cubic TaN(100), at 10.4 per nm²", "note": "Back bonds broken in the cell, besides those of the atoms that were exchanged: 8. Added atoms that lie beneath a neighbour: 0. Atoms other than H, N, O, S and halogens that lie over 1.2 Å from the starting places that they best match: 4 Ta (up to 1.8 Å). New bonds among the surface's own atoms: 4 Ta–N and 2 Ta–Ta. Its own record lists a doubt.", "r²SCAN+rVV10": -1.24, "RPBE": -1.3, "rev-vdW-DF2": -0.96}], "agreement": {"margin": 0.03, "all methods": {"on_each_member's_sign": {"agree": 5, "disagree": 0, "too_close_to_tell": 1}, "on_each_pair's_order": {"agree": 10, "disagree": 4, "too_close_to_tell": 1}}, "RPBE against r²SCAN+rVV10": {"on_each_member's_sign": {"agree": 6, "disagree": 0}, "on_each_pair's_order": {"agree": 10, "disagree": 2, "too_close_to_tell": 3}, "mean_difference": 0.0333, "mean_absolute_difference_as_percent_of_the_mean_size": 21.8, "mean_absolute_difference_in_changes_between_members_as_percent_of_their_mean_size": 40.3}, "rev-vdW-DF2 against r²SCAN+rVV10": {"on_each_member's_sign": {"agree": 5, "disagree": 0, "too_close_to_tell": 1}, "on_each_pair's_order": {"agree": 11, "disagree": 2, "too_close_to_tell": 2}, "mean_difference": 0.21, "mean_absolute_difference_as_percent_of_the_mean_size": 43.0, "mean_absolute_difference_in_changes_between_members_as_percent_of_their_mean_size": 38.1}}}, {"quantity": "the change of the work function, in eV", "methods_and_checks": [{"for": ["bare HfN(100), at 9.8 per nm²", "bare NbN(100), at 10.3 per nm²", "bare TiN(100), at 11.2 per nm²", "bare ZrN(100), at 9.5 per nm²"], "about": "r²SCAN+rVV10, on the lowest structures that a search on learned potentials and DFT's relaxations found. A mean or a change counts from the starting surface. RPBE and rev-vdW-DF2 are single points on the r²SCAN+rVV10 structures and lattice, and of those only rev-vdW-DF2 has dispersion. The cell keeps the untreated lattice, so a modified layer can be strained. Energies have no zero-point, thermal or spin–orbit terms, and none is a barrier. These values haven't been checked against measurements. A rebuilt layer's shift of levels depends on the structure that its search ended in, which all the methods share. In 76 such layers a second search moved it by a mean 22% (0.24 eV) in r²SCAN+rVV10, and by up to 2 eV, with a change of sign. It moved 78 plain overlayers' shifts by a mean 4%, and seven of those by 0.05 to 0.5 eV."}, {"for": ["bare VN(100), at 11.9 per nm²"], "about": "r²SCAN+rVV10, on the lowest structures that a search on learned potentials and DFT's relaxations found. A mean or a change counts from the starting surface. RPBE and rev-vdW-DF2 are single points on the r²SCAN+rVV10 structures and lattice, and of those only rev-vdW-DF2 has dispersion. The cell keeps the untreated lattice, so a modified layer can be strained. Energies have no zero-point, thermal or spin–orbit terms, and none is a barrier. These values haven't been checked against measurements."}, {"for": ["bare cubic TaN(100), at 10.4 per nm²"], "about": "r²SCAN+rVV10, on the lowest structures that a search on learned potentials and DFT's relaxations found. A mean or a change counts from the starting surface. RPBE and rev-vdW-DF2 are single points on the r²SCAN+rVV10 structures and lattice, and of those only rev-vdW-DF2 has dispersion. The cell keeps the untreated lattice, so a modified layer can be strained. Energies have no zero-point, thermal or spin–orbit terms, and none is a barrier. These values haven't been checked against measurements. A rebuilt layer's shift of levels depends on the structure that its search ended in, which all the methods share. In 76 such layers a second search moved it by a mean 22% (0.24 eV) in r²SCAN+rVV10, and by up to 2 eV, with a change of sign. It moved 78 plain overlayers' shifts by a mean 4%, and seven of those by 0.05 to 0.5 eV."}], "members": [{"member": "bare HfN(100), at 9.8 per nm²", "note": "Its own record lists a doubt.", "r²SCAN+rVV10": 1.13, "RPBE": 1.17, "rev-vdW-DF2": 1.03}, {"member": "bare NbN(100), at 10.3 per nm²", "r²SCAN+rVV10": 0.83, "RPBE": 0.84, "rev-vdW-DF2": 0.76}, {"member": "bare TiN(100), at 11.2 per nm²", "note": "Its own record lists a doubt.", "r²SCAN+rVV10": -0.39, "RPBE": -0.4, "rev-vdW-DF2": -0.33}, {"member": "bare VN(100), at 11.9 per nm²", "note": "Its own record lists a doubt.", "r²SCAN+rVV10": -0.57, "RPBE": -0.58, "rev-vdW-DF2": -0.51}, {"member": "bare ZrN(100), at 9.5 per nm²", "r²SCAN+rVV10": 1.26, "RPBE": 1.26, "rev-vdW-DF2": 1.13}, {"member": "bare cubic TaN(100), at 10.4 per nm²", "note": "Its own record lists a doubt.", "RPBE": 1.96, "rev-vdW-DF2": 1.83}]}]}